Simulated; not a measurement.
{"series": "Wet etching by OH⁻, with 3 further water molecules: Si(CH₃)₂R–OSiH₃", "what_changes": "the group R on the centre", "about": "These values are gathered from the members' own records, and the series may have further members that aren't given here. A pair of members is compared in the methods that have both. The methods disagree on it if two put it in opposite orders, each by more than any stated margin, and it's otherwise too close to tell if one is within that margin. Signs are counted likewise. A percentage is null where the mean size is within the margin. Agreement between methods doesn't show that they're right.", "quantities": [{"quantity": "the free-energy barrier at 25 °C, in kJ/mol, as the largest rise from the separate reactants, their complex or an intermediate", "methods_and_checks": ["Each cluster is a free molecule, whose name gives the bond that breaks after a dash, or as atoms 1 and 2 of its SMILES, and one step's rate isn't a film's etch rate. The functionals' values are def2-TZVPD single points by PySCF 2.15.1, in SMD water unless another continuum is named, on B3LYP-D4's structures, which a learned potential proposed, and with B3LYP-D4's vibrations. Any CCSD(T) is Psi4 1.11's DLPNO, with MP2's correction to the basis limit and ωB97M-V's solvation. The separate reactants are the cluster alone, and the etchant with its waters, each at 1 mol/L but for water, which is pure. Every method's barrier is along the path whose top is the lowest found by ωB97M-V, though it may start from a minimum beside that path, and every method's highest free energy is on that same path, which needn't be the lowest by the other methods. These calculations missed their check against measurements. ωB97M-V's barriers are 13 kJ/mol (17%) off on average for molecules in water, and order 49 of 53 clearly different pairs rightly, but its differences are about as far off as the measured ones are large. Against films' etch rates it's 27 kJ/mol (30%) off for Si, Ge and their compounds, and 44 (54%) too low for metals' oxides. It orders only 24 of 35 clear pairs of films rightly, and wrongly makes nitride faster than silica in dilute HF, and Ge slower than Si in H₂O₂.", "Water's own path also runs in such a bath, so a barrier above water's doesn't mean that this etchant slows the step."], "members": [{"member": "SiH(CH₃)₂–OSiH₃", "note": "Associative.", "ωB97M-V": 55.8, "PBE0-D3(BJ)": 60.2, "r²SCAN-D4": 53.7, "LC-ωPBE-D3(BJ)": 63.0, "CCSD(T)": 61.3, "ωB97M-V in C-PCM": 53.8}, {"member": "Si(CH₃)₃–OSiH₃", "note": "Associative.", "ωB97M-V": 71.2, "PBE0-D3(BJ)": 77.8, "r²SCAN-D4": 70.6, "LC-ωPBE-D3(BJ)": 80.1, "CCSD(T)": 76.5, "ωB97M-V in C-PCM": 69.5}, {"member": "Si(C₂H₅)(CH₃)₂–OSiH₃", "note": "Associative.", "ωB97M-V": 70.1, "PBE0-D3(BJ)": 79.2, "r²SCAN-D4": 72.2, "LC-ωPBE-D3(BJ)": 79.9, "ωB97M-V in C-PCM": 68.5}, {"member": "Si(C(CH₃)₃)(CH₃)₂–OSiH₃", "note": "Associative.", "ωB97M-V": 86.5, "PBE0-D3(BJ)": 99.0, "r²SCAN-D4": 90.5, "LC-ωPBE-D3(BJ)": 100.5, "ωB97M-V in C-PCM": 87.6}, {"member": "Si(CH=CH₂)(CH₃)₂–OSiH₃", "note": "Associative.", "ωB97M-V": 63.4, "PBE0-D3(BJ)": 69.4, "r²SCAN-D4": 62.1, "LC-ωPBE-D3(BJ)": 71.0, "ωB97M-V in C-PCM": 63.8}, {"member": "Si(CH₂CH₂CF₃)(CH₃)₂–OSiH₃", "note": "Associative.", "ωB97M-V": 69.7, "PBE0-D3(BJ)": 77.9, "r²SCAN-D4": 70.9, "LC-ωPBE-D3(BJ)": 80.0, "ωB97M-V in C-PCM": 68.3}, {"member": "Si(CH₂Cl)(CH₃)₂–OSiH₃", "note": "Associative.", "ωB97M-V": 63.7, "PBE0-D3(BJ)": 70.9, "r²SCAN-D4": 63.2, "LC-ωPBE-D3(BJ)": 73.5, "ωB97M-V in C-PCM": 60.8}], "agreement": {"margin": 4.0, "all methods": {"on_each_member's_sign": {"agree": 7, "disagree": 0}, "on_each_pair's_order": {"agree": 17, "disagree": 0, "too_close_to_tell": 4}}, "PBE0-D3(BJ) against ωB97M-V": {"on_each_member's_sign": {"agree": 7, "disagree": 0}, "on_each_pair's_order": {"agree": 17, "disagree": 0, "too_close_to_tell": 4}, "mean_difference": 7.71, "mean_absolute_difference_as_percent_of_the_mean_size": 11.2, "mean_absolute_difference_in_changes_between_members_as_percent_of_their_mean_size": 28.1}, "r²SCAN-D4 against ωB97M-V": {"on_each_member's_sign": {"agree": 7, "disagree": 0}, "on_each_pair's_order": {"agree": 17, "disagree": 0, "too_close_to_tell": 4}, "mean_difference": 0.4, "mean_absolute_difference_as_percent_of_the_mean_size": 2.5, "mean_absolute_difference_in_changes_between_members_as_percent_of_their_mean_size": 23.6}, "LC-ωPBE-D3(BJ) against ωB97M-V": {"on_each_member's_sign": {"agree": 7, "disagree": 0}, "on_each_pair's_order": {"agree": 17, "disagree": 0, "too_close_to_tell": 4}, "mean_difference": 9.66, "mean_absolute_difference_as_percent_of_the_mean_size": 14.1, "mean_absolute_difference_in_changes_between_members_as_percent_of_their_mean_size": 23.4}, "ωB97M-V in C-PCM against ωB97M-V": {"on_each_member's_sign": {"agree": 7, "disagree": 0}, "on_each_pair's_order": {"agree": 17, "disagree": 0, "too_close_to_tell": 4}, "mean_difference": -1.16, "mean_absolute_difference_as_percent_of_the_mean_size": 2.3, "mean_absolute_difference_in_changes_between_members_as_percent_of_their_mean_size": 15.0}, "CCSD(T) against ωB97M-V": {"on_each_member's_sign": {"agree": 2, "disagree": 0}, "on_each_pair's_order": {"agree": 1, "disagree": 0}, "mean_difference": 5.4, "mean_absolute_difference_as_percent_of_the_mean_size": 8.5, "mean_absolute_difference_in_changes_between_members_as_percent_of_their_mean_size": 1.3}}}, {"quantity": "the path's highest free energy above the separate reactants at 25 °C, in kJ/mol", "methods_and_checks": ["Each cluster is a free molecule, whose name gives the bond that breaks after a dash, or as atoms 1 and 2 of its SMILES, and one step's rate isn't a film's etch rate. The functionals' values are def2-TZVPD single points by PySCF 2.15.1, in SMD water unless another continuum is named, on B3LYP-D4's structures, which a learned potential proposed, and with B3LYP-D4's vibrations. Any CCSD(T) is Psi4 1.11's DLPNO, with MP2's correction to the basis limit and ωB97M-V's solvation. The separate reactants are the cluster alone, and the etchant with its waters, each at 1 mol/L but for water, which is pure. Every method's barrier is along the path whose top is the lowest found by ωB97M-V, though it may start from a minimum beside that path, and every method's highest free energy is on that same path, which needn't be the lowest by the other methods. These calculations missed their check against measurements. ωB97M-V's barriers are 13 kJ/mol (17%) off on average for molecules in water, and order 49 of 53 clearly different pairs rightly, but its differences are about as far off as the measured ones are large. Against films' etch rates it's 27 kJ/mol (30%) off for Si, Ge and their compounds, and 44 (54%) too low for metals' oxides. It orders only 24 of 35 clear pairs of films rightly, and wrongly makes nitride faster than silica in dilute HF, and Ge slower than Si in H₂O₂.", "Water's own path also runs in such a bath, so a barrier above water's doesn't mean that this etchant slows the step."], "members": [{"member": "SiH(CH₃)₂–OSiH₃", "ωB97M-V": 55.8, "PBE0-D3(BJ)": 60.2, "r²SCAN-D4": 53.7, "LC-ωPBE-D3(BJ)": 63.0, "CCSD(T)": 61.3, "ωB97M-V in C-PCM": 53.8}, {"member": "Si(CH₃)₃–OSiH₃", "ωB97M-V": 71.2, "PBE0-D3(BJ)": 77.8, "r²SCAN-D4": 70.6, "LC-ωPBE-D3(BJ)": 80.1, "CCSD(T)": 76.5, "ωB97M-V in C-PCM": 69.5}, {"member": "Si(C₂H₅)(CH₃)₂–OSiH₃", "ωB97M-V": 70.1, "PBE0-D3(BJ)": 79.2, "r²SCAN-D4": 72.2, "LC-ωPBE-D3(BJ)": 79.9, "ωB97M-V in C-PCM": 68.5}, {"member": "Si(C(CH₃)₃)(CH₃)₂–OSiH₃", "ωB97M-V": 86.5, "PBE0-D3(BJ)": 99.0, "r²SCAN-D4": 90.5, "LC-ωPBE-D3(BJ)": 100.5, "ωB97M-V in C-PCM": 87.6}, {"member": "Si(CH=CH₂)(CH₃)₂–OSiH₃", "ωB97M-V": 63.4, "PBE0-D3(BJ)": 69.4, "r²SCAN-D4": 62.1, "LC-ωPBE-D3(BJ)": 71.0, "ωB97M-V in C-PCM": 63.8}, {"member": "Si(CH₂CH₂CF₃)(CH₃)₂–OSiH₃", "ωB97M-V": 69.7, "PBE0-D3(BJ)": 77.9, "r²SCAN-D4": 70.9, "LC-ωPBE-D3(BJ)": 80.0, "ωB97M-V in C-PCM": 68.3}, {"member": "Si(CH₂Cl)(CH₃)₂–OSiH₃", "ωB97M-V": 63.7, "PBE0-D3(BJ)": 70.9, "r²SCAN-D4": 63.2, "LC-ωPBE-D3(BJ)": 73.5, "ωB97M-V in C-PCM": 60.8}], "agreement": {"margin": 4.0, "all methods": {"on_each_member's_sign": {"agree": 7, "disagree": 0}, "on_each_pair's_order": {"agree": 17, "disagree": 0, "too_close_to_tell": 4}}, "PBE0-D3(BJ) against ωB97M-V": {"on_each_member's_sign": {"agree": 7, "disagree": 0}, "on_each_pair's_order": {"agree": 17, "disagree": 0, "too_close_to_tell": 4}, "mean_difference": 7.71, "mean_absolute_difference_as_percent_of_the_mean_size": 11.2, "mean_absolute_difference_in_changes_between_members_as_percent_of_their_mean_size": 28.1}, "r²SCAN-D4 against ωB97M-V": {"on_each_member's_sign": {"agree": 7, "disagree": 0}, "on_each_pair's_order": {"agree": 17, "disagree": 0, "too_close_to_tell": 4}, "mean_difference": 0.4, "mean_absolute_difference_as_percent_of_the_mean_size": 2.5, "mean_absolute_difference_in_changes_between_members_as_percent_of_their_mean_size": 23.6}, "LC-ωPBE-D3(BJ) against ωB97M-V": {"on_each_member's_sign": {"agree": 7, "disagree": 0}, "on_each_pair's_order": {"agree": 17, "disagree": 0, "too_close_to_tell": 4}, "mean_difference": 9.66, "mean_absolute_difference_as_percent_of_the_mean_size": 14.1, "mean_absolute_difference_in_changes_between_members_as_percent_of_their_mean_size": 23.4}, "ωB97M-V in C-PCM against ωB97M-V": {"on_each_member's_sign": {"agree": 7, "disagree": 0}, "on_each_pair's_order": {"agree": 17, "disagree": 0, "too_close_to_tell": 4}, "mean_difference": -1.16, "mean_absolute_difference_as_percent_of_the_mean_size": 2.3, "mean_absolute_difference_in_changes_between_members_as_percent_of_their_mean_size": 15.0}, "CCSD(T) against ωB97M-V": {"on_each_member's_sign": {"agree": 2, "disagree": 0}, "on_each_pair's_order": {"agree": 1, "disagree": 0}, "mean_difference": 5.4, "mean_absolute_difference_as_percent_of_the_mean_size": 8.5, "mean_absolute_difference_in_changes_between_members_as_percent_of_their_mean_size": 1.3}}}]}